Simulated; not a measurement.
{"property": "nucleation of a metal on a surface: a small cluster, flat against heaped", "metal": "In", "atoms": 4, "substrate": "bare C54-TiSi₂(001)", "series": ["In clusters on bare C54-TiSi₂(001), by the number of atoms", "Clusters of 4 atoms on bare C54-TiSi₂(001), by the metal", "Clusters of 4 In atoms, by the substrate"], "slab": "The slab was cut from the bulk crystal, with 4 atomic layers. The lowest 2 are held at the bulk's places. Its cell has 96 atoms. This four-layer slab takes a slight (2×1) distortion, which is calculated and not a measured one. This clean face is only metastable. ", "method": "Plane-wave PAW DFT, with a dipole correction, a 3×3 k-mesh and 0.15 eV of Gaussian smearing, from which the energies are extrapolated to none. r²SCAN+rVV10 (cutoff 450 eV) chose the structures. RPBE (420 eV) and PBEsol (420 eV) relaxed those again wherever they give a value, with no wider search. All are on r²SCAN+rVV10's lattice. In the DFT code each final energy had a search for lower electronic states with collinear spins, which doesn't try every magnetic order. There is no spin–orbit, zero-point or thermal term, and no vibrations were calculated. The free atom is in each method's lowest state, which needn't be the real atom's.", "search": "The learned potentials PET-MAD-S v1.6.0 and PET-OMat-S v1.0.0 (with D3) and a third one relaxed 450 random, grown and altered starts, and any that split or came within 4.3 Å of its periodic image was dropped. r²SCAN+rVV10 at 450 eV on a 2×2 k-mesh shifted off Γ began to relax 23 of their low structures, and went on with 12, of which 7 had the full settings. A potential also chose some of the relaxations' steps, but every structure here ends on DFT's own forces (at most 0.06 eV/Å, or 0.08 in the other relaxed methods).", "definitions": "A cluster is heaped if an atom sits on top of others, or stands over 1.2 Å above one and clearly further from the slab, so an upright one counts. Any other is called flat, and can be tilted, puckered or even three-dimensional. Either may be a saddle. One under which a bond of the slab has parted counts apart, as reacted. Reactions, alloying and defects weren't searched for. But for their difference, the energies are of the lower of flat and heaped, and a positive binding is a gain.", "known_errors": "This method missed our own marks against measurements. In r²SCAN+rVV10, dimers' binding on metals had a median error of 47% (0.09 eV; always guessing the measured median gives 34%), too strong in 6 of 14, with the right sign in 10 of 11 changes over 0.1 eV. Lone atoms' binding, nearly all on metals, had a median error of 26% (0.53 eV; always guessing the measured median gives 15%), too strong in 21 of 26, with the right sign in 48 of 62 changes over 0.1 eV. Whether the flat cluster of six is the lower gave the observed wetting in 50 of 59 pairs, and wrongly said 'wets' in 9 and 'does not wet' in 0, while guessing that metals alone are wetted gets 50. No nitride, silica or passivated face was among these. A search of twice the effort from another seed, on 25 random pairs of this sort, ended over 0.1 eV lower for 8 of 129 structures and as much higher for 1 (by at most 1.2 eV, or 11% of that one's binding against free atoms). It found 6 forms that the first hadn't, and missed 3. With a denser mesh (and a metal one layer thicker) or a wider sheet, the binding per atom of 12 clusters of four against free atoms moved by at most 0.09 eV (2%). Heaped less flat moved by at most 0.11 eV (10% of its mean size), but for one case whose new search missed the lowest heap, by 2.0 eV.", "doubts": ["Some of these results are doubtful; see the notes after them."], "energies_eV": {"heaped less flat, for the whole cluster (positive if flat is lower)": {"r²SCAN+rVV10": 0.77, "RPBE": 0.61, "PBEsol": 0.77}, "binding per atom, against lone adatoms": {"r²SCAN+rVV10": 0.25, "RPBE": 0.16, "PBEsol": 0.26}, "binding of the last atom, against a lone adatom": {"r²SCAN+rVV10": 0.39, "RPBE": 0.3, "PBEsol": 0.4}, "binding per atom, against free atoms": {"r²SCAN+rVV10": 2.81, "RPBE": 2.08, "PBEsol": 2.89}, "binding against two clusters, of 2 and 2 atoms": {"r²SCAN+rVV10": 0.0, "RPBE": -0.09, "PBEsol": 0.05}}, "agreement_on_the_sign": {"heaped less flat, for the whole cluster (positive if flat is lower)": "all 3 methods agree", "binding per atom, against lone adatoms": "all 3 methods agree"}, "reacted_over_the_lowest_intact_in_r²SCAN+rVV10_eV": 0.06, "structures_in_r²SCAN+rVV10": {"surface_cell_ang": [[12.55, 0.0], [-1.76, 12.49]], "flat": {"shape": "planar", "raised_atoms": 0, "distances_between_neighbours_ang": [2.94, 2.97, 2.97], "each_atom's_nearest_in_the_slab_ang": ["Si 2.76, Si 2.76, Ti 3.05", "Si 2.66, Si 2.75", "Si 2.68, Si 2.78, Ti 3.08", "Si 2.86, Si 2.89, Ti 3.02"], "heights_over_the_clean_slab's_highest_atom_but_H_ang": [2.3, 2.23, 2.28, 2.39], "largest_move_of_a_slab_atom_but_H_ang": 0.25, "bader_charge_e": 0.05, "atoms'_Hirshfeld_moments_muB": [0.0, 0.0, 0.0, 0.0], "moment_of_the_cell_muB": 0.0, "work_function_eV": 4.26, "binding_within_the_cluster_lifted_off_and_frozen_eV": 4.09, "binding_of_that_frozen_cluster_to_the_slab_eV": 7.15, "distance_to_its_periodic_image_ang": 7.4, "atoms_from_its_middle_ang": ["In -0.23 1.84 0.00", "In 1.10 -2.70 -0.07", "In -3.02 0.81 -0.02", "In 2.14 0.05 0.09"], "nearest_slab_atoms_ang": ["Si -0.10 -3.48 -2.31", "Si -3.57 -0.48 -2.31", "Si 2.05 -1.46 -2.34", "Si 1.05 1.16 -2.34", "Si -1.74 1.77 -2.31", "Ti 3.81 0.58 -2.36", "Ti 0.16 3.73 -2.36", "Ti -4.50 2.14 -2.36", "Ti 2.68 -4.10 -2.35"]}, "heaped": {"shape": "three-dimensional", "raised_atoms": 1, "distances_between_neighbours_ang": [2.87, 2.89, 3.02, 3.11, 3.56], "each_atom's_nearest_in_the_slab_ang": ["Si 2.75, Si 2.82, Ti 2.98", "Si 2.68, Si 2.83, Ti 2.97", "Ti 4.05", "Si 2.64, Si 2.78"], "heights_over_the_clean_slab's_highest_atom_but_H_ang": [2.24, 2.22, 4.01, 2.18], "largest_move_of_a_slab_atom_but_H_ang": 0.32, "bader_charge_e": -0.04, "atoms'_Hirshfeld_moments_muB": [0.0, 0.0, 0.0, 0.0], "moment_of_the_cell_muB": 0.0, "work_function_eV": 4.16, "binding_within_the_cluster_lifted_off_and_frozen_eV": 4.72, "binding_of_that_frozen_cluster_to_the_slab_eV": 5.75, "distance_to_its_periodic_image_ang": 8.6, "atoms_from_its_middle_ang": ["In -1.73 -1.46 -0.43", "In 2.39 0.39 -0.44", "In 0.32 -0.47 1.35", "In -0.98 1.55 -0.48"], "nearest_slab_atoms_ang": ["Si 0.23 2.36 -2.68", "Si 2.81 1.85 -2.65", "Si -0.83 -2.73 -2.69", "Si -2.11 0.23 -2.65", "Si 3.48 -0.99 -2.66", "Ti 0.65 -0.46 -2.69", "Ti -3.60 -2.05 -2.67", "Ti -2.77 2.77 -2.71"]}, "reacted": {"shape": "planar", "distances_between_neighbours_ang": [2.83, 2.89, 3.0], "each_atom's_nearest_in_the_slab_ang": ["Si 2.73, Si 2.87, Ti 3.01", "Si 2.70, Si 2.73", "Si 2.66, Si 2.80", "Si 2.80, Si 2.86, Ti 3.00"], "heights_over_the_clean_slab's_highest_atom_but_H_ang": [2.31, 2.17, 2.27, 2.35], "slab_bonds_parted": {"Si–Si": 3}, "largest_move_of_a_slab_atom_but_H_ang": 0.48, "bader_charge_e": 0.01, "atoms'_Hirshfeld_moments_muB": [0.0, 0.0, 0.0, 0.0], "moment_of_the_cell_muB": 0.0, "work_function_eV": 4.18, "distance_to_its_periodic_image_ang": 6.9, "atoms_from_its_middle_ang": ["In 2.95 -2.41 0.04", "In 1.22 -0.18 -0.10", "In -3.44 0.65 0.00", "In -0.73 1.94 0.07"], "nearest_slab_atoms_ang": ["Si -3.95 -0.64 -2.28", "Si 0.74 1.31 -2.30", "Si 4.20 -1.93 -2.34", "Si 1.27 -1.89 -2.23", "Si -2.14 1.55 -2.32", "Ti -0.32 3.70 -2.32", "Ti 2.42 -4.22 -2.31", "Ti -4.84 2.05 -2.37", "Ti 3.35 0.56 -2.32"]}}, "lone_adatom": {"binding_against_the_free_atom_eV": {"r²SCAN+rVV10": 2.57, "RPBE": 1.91, "PBEsol": 2.63}, "in_r²SCAN+rVV10": {"each_atom's_nearest_in_the_slab_ang": ["Si 2.69, Si 2.71"], "heights_over_the_clean_slab's_highest_atom_but_H_ang": [2.25], "largest_move_of_a_slab_atom_but_H_ang": 0.16, "bader_charge_e": 0.03, "atoms'_Hirshfeld_moments_muB": [0.0], "moment_of_the_cell_muB": 0.0, "work_function_eV": 4.05}}, "free_atom's_unpaired_electrons": {"r²SCAN+rVV10": 1.0, "RPBE": 1.0, "PBEsol": 1.0}, "clean_slab_in_r²SCAN+rVV10": {"work_function_eV": 3.84}, "other_runs": "Those of the lone adatom, the clean slab and the other references are in this pair's record of two atoms, and each smaller cluster's in its own.", "notes_on_the_results": {"doubts": ["With 1, 2 and 3 In a reacted structure lies lower in r²SCAN+rVV10, so the intact ones that the energies use are only metastable."]}, "run_times": ["relaxations with a learned potential, and not DFT, 5 runs (100 atoms): 1 to 12 s each on one shared H100.", "search for a cluster's structures on the learned potential PET-MAD-S v1.6.0 (100 atoms): 593 s on 8 vCPUs (Intel Xeon).", "search for a cluster's structures on the learned potential PET-OMat-S v1.0.0 (100 atoms): 350 s on 8 vCPUs (Intel Xeon).", "r²SCAN+rVV10 points of a first look at a cluster, in the DFT code, 8 runs (100 atoms): 10 to 13 s each on one H100.", "r²SCAN+rVV10 points of a first look at a cluster (first steps chosen on PET-MAD-S v1.6.0, corrected to them), in the DFT code, 6 runs (100 atoms): 19 to 21 s each on one H100.", "r²SCAN+rVV10 points of a first look at a cluster (first steps chosen on PET-OMat-S v1.0.0, corrected to them), in the DFT code, 9 runs (100 atoms): 17 to 24 s each on one H100.", "r²SCAN+rVV10 points that relax a cluster (first steps chosen on PET-OMat-S v1.0.0, corrected to them), in the DFT code, 4 runs (100 atoms): 14 to 34 s each on one H100.", "r²SCAN+rVV10 points that relax a cluster (first steps chosen on PET-MAD-S v1.6.0, corrected to them), in the DFT code, 3 runs (100 atoms): 16 to 36 s each on one H100.", "r²SCAN+rVV10 points that relax a cluster, in the DFT code, 2 runs (100 atoms): 9 to 11 s each on one H100.", "r²SCAN+rVV10 points that relax a cluster, with the search for lower states (first steps chosen on PET-OMat-S v1.0.0, corrected to them), in the DFT code, 2 runs (100 atoms): 54 to 63 s each on one H100.", "r²SCAN+rVV10 points that relax a cluster, with the search for lower states (first steps chosen on PET-MAD-S v1.6.0, corrected to them), in the DFT code, 2 runs (100 atoms): 54 to 57 s each on one H100.", "r²SCAN+rVV10 points that relax a cluster, with the search for lower states, in the DFT code, 3 runs (100 atoms): 48 to 94 s each on one H100.", "RPBE points that relax a cluster, with the search for lower states (first steps chosen on PET-OMat-S v1.0.0, corrected to them), in the DFT code, 2 runs (100 atoms): 31 to 33 s each on one H100.", "PBEsol points that relax a cluster, with the search for lower states (first steps chosen on PET-OMat-S v1.0.0, corrected to them), in the DFT code, 2 runs (100 atoms): 28 to 35 s each on one H100.", "r²SCAN+rVV10 single points of a cluster lifted off its slab, with the search for lower states, in the DFT code, 2 runs (4 atoms): 16 to 17 s each on one H100."]}